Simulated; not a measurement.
{"formula": "FrK2Cu3As2", "space_group": "R-3m", "property": "effective masses", "method": {"name": "r²SCAN+rVV10 without spin–orbit coupling or phonons, as the bare bands' conductivity masses, averaged over each edge's carriers at 300 K", "program": "The DFT code and BoltzTraP2 26.3.1", "known_error": "In our tests against HSE06 with spin–orbit coupling, r²SCAN's mean masses were 8% off for the electrons of 12 semiconductors and 13% off for the holes of nine, which were mostly too light."}, "notes": ["A carrier's mass is the harmonic mean over directions.", "The distance to the next band is the least at one k-point, among the states within 0.1 eV of the edge.", "Spin–orbit coupling splits a degenerate valence top, and can make the holes' density-of-states mass lighter.", "Coordinates of k are in the reciprocal axes of the conventional cell.", "The remaining notes are on the crystal's structure and ground state.", "Nearly all the compounds of Fr from which the hull is built are copies of like elements' compounds, so a missing competing phase is likelier than usual.", "The gap in r²SCAN+rVV10 is typically 20 to 30% too narrow, by our tests."], "caution": "Some of these results are doubtful; see the notes after them.", "values": {"electron_mass_mₑ": 0.35, "electron_masses_by_direction_mₑ": {"in the ab plane": 0.33, "along c": 0.41}, "electron_density_of_states_mass_mₑ": 0.35, "effective_density_of_conduction_states_at_300_K_per_cm3": 5.2e+18, "conduction_bottom_at": "zone-boundary point k = (0, 0, 1.5)", "distance_to_the_next_conduction_band_eV": 0.6, "hole_mass_mₑ": 0.99, "hole_masses_by_direction_mₑ": {"in the ab plane": 0.86, "along c": 1.4}, "hole_density_of_states_mass_mₑ": 2.1, "effective_density_of_valence_states_at_300_K_per_cm3": 7.4e+19, "valence_top_at": "zone-boundary point k = (0, 0, 1.5)", "distance_to_the_next_valence_band_eV": 0.0}, "structure": {"cell": {"a": 5.839, "c": 20.944}, "sites": [["Fr", "3a", 0, 0, 0], ["K", "6c", 0, 0, 0.4122], ["Cu", "9d", 0.5, 0, 0.5], ["As", "6c", 0, 0, 0.2435]], "relaxed_in": "r²SCAN+rVV10", "starting_structure": "a guess, made by putting other elements into another crystal's structure, with its cell estimated from like compounds, by learned potentials and a fit to DFT's volumes"}, "ground_state": {"method": "r²SCAN+rVV10", "program": "dft", "energy_above_hull_meV_per_atom": 0, "magnetic_order": "none"}, "notes_on_the_results": {"notes": ["Two bands meet at the valence top, to within 5 meV.", "HSE06 puts the valence top at zone-boundary point k = (0, 0.5, 1), so the holes' masses may differ from these."]}, "run_times": {"this_property": ["r²SCAN+rVV10 single point with band energies, 2 runs (8 atoms, 4×4×4 k-mesh): 27 s (bands at 32 k-points) and 30 s (bands at 79 k-points) on 4 vCPUs (AMD EPYC).", "r²SCAN+rVV10 single point with band energies, 4 runs (8 atoms, 4×4×4 k-mesh): from 14 s (bands at 189 k-points) to 25 s (bands at 254 k-points) on 16 vCPUs (AMD EPYC), summing to 77 s.", "BoltzTraP2, band interpolation and Boltzmann transport (8 atoms, 3 bands, 526 irreducible k-points): 13 s on 4 vCPUs (AMD EPYC).", "Together these used 25 vCPU-minutes."]}}